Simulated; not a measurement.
{"formula": "Ra3Mg2As4", "space_group": "C2/m", "property": "plasma frequency and Fermi velocity", "method": {"name": "r²SCAN+rVV10", "program": "The DFT code and BoltzTraP2 26.3.1", "known_error": "In our tests on 28 metals, its plasma frequencies missed the measured ones by 13% in the median and were mostly too high, most of all in the magnets Fe and FeSn, at 1.7 and 2.6 times the measured."}, "notes": ["BoltzTraP2 interpolated the bands from 636 irreducible k-points. The sums over the Fermi surface are at 300 K, without spin–orbit coupling. The plasma frequency is Drude's, unscreened. All electrons are taken to have one mean free path λ, which isn't calculated. Correlations that make electrons heavier are left out.", "The remaining notes are on the crystal's structure and ground state.", "Nearly all the compounds of Ra from which the hull is built are copies of like elements' compounds, so a missing competing phase is likelier than usual."], "caution": "Some of these results are doubtful; see the notes after them.", "structure": {"cell": {"a": 17.557, "b": 4.641, "c": 7.466, "beta": 112.66}, "sites": [["Ra", "2a", 0, 0, 0], ["Ra", "4i", 0.1405, 0, 0.5624], ["Mg", "4i", 0.323, 0, 0.0276], ["As", "4i", 0.2067, 0, 0.1733], ["As", "4i", 0.4851, 0, 0.3215]], "relaxed_in": "r²SCAN+rVV10", "starting_structure": "a guess, made by putting other elements into another crystal's structure, with its cell estimated from like compounds, by learned potentials and a fit to DFT's volumes"}, "values": {"plasma_frequency_eV": 0.48, "rms_fermi_velocity_1e5_m_per_s": 2.44, "resistivity_times_mean_free_path_1e-16_ohm_m2": 552, "lowest_plasma_frequency_eV": 0.18, "highest_plasma_frequency_eV": 0.59, "resistivity_times_mean_free_path_along_best_axis_1e-16_ohm_m2": 390, "resistivity_times_mean_free_path_along_worst_axis_1e-16_ohm_m2": null}, "ground_state": {"method": "r²SCAN+rVV10", "program": "dft", "energy_above_hull_meV_per_atom": 4, "magnetic_order": "none"}, "notes_on_the_results": {"notes": ["The plasma frequency is 0.59 eV along c, 0.56 along b and 0.18 normal to the bc plane, with a root mean square of 0.48. On their own k-mesh, these sums have 0.046 states per eV and atom at the Fermi level.", "The resistivity times λ is 390 × 10⁻¹⁶ Ω m² along c, 398 along b and 2900 normal to the bc plane, with a harmonic mean of 552. A product of over 999 isn't given as a value, since it is only rough, and the k-mesh's noise can make it far too low.", "A plasma frequency under 0.2 eV may be mostly the k-mesh's noise.", "In this method it has few carriers, whose number rests on a slight overlap of the bands, so these figures are only rough.", "The remaining notes are on the crystal's structure and ground state.", "The ground state's bands, in r²SCAN+rVV10, touch or overlap only slightly, and that functional can close a real gap."]}, "run_times": {"this_property": ["r²SCAN+rVV10 single point with band energies, 5 runs (9 atoms, 96 k-points): from 18 s (bands at 320 k-points) to 1.7 min (bands at 214 k-points) on 16 vCPUs, summing to 3.4 min.", "BoltzTraP2, band interpolation and Boltzmann transport, 3 runs (9 atoms, 2 bands): from 2 s (214 irreducible k-points) to 3 s (636 irreducible k-points) on 4 vCPUs (AMD EPYC), summing to 8 s.", "Together these used 55 vCPU-minutes."]}}